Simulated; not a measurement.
{"formula": "BaRhSi2", "space_group": "Cmcm", "property": "orbital make-up of the electronic states", "method": {"name": "r²SCAN, with Löwdin's projections of the states", "program": "our DFT code", "known_error": "In our tests on 61 crystals, our DFT code and VASP agreed within 0.05 eV on a centre and 1 point on a share nine times in ten, but another choice of orbitals often changes a share by 10 to 60% of itself, and typically moves a centre by 0.1 eV, or by 0.3 for an early metal's d and 0.7 for a metal's p."}, "notes": ["Our DFT code projects the states on free atoms' orbitals, made orthogonal by Löwdin's method, and our own script averages over energy, so counts and shares are approximate.", "A shell's centre is the mean energy of the middle 80% of its filled states, over all its element's atoms, and its marks are the means around their 10% and 90% points. Its count includes its share of the bonds, so a formally empty shell has one too.", "Energies are from the Fermi level, and states are counted down to −12 eV, or −17 for Ba 5p and Si 3p. A shell may have gaps between its marks, so its centre is a mean and needn't be a level. Weight in a distant band can pull a mark far out, and the centre too.", "Densities of states are of both spins, and are converged to about 5%, except beside narrow peaks and in dips. Those at the Fermi level are averaged over about 0.1 eV, so beside a steep edge they take in its tail.", "The rest of the states lies in shells that aren't named, such as most elements' outer s, or in no orbital, as between the atoms. Most metals' empty p shells aren't projected on, so their neighbours' counts and shares take in part of that weight.", "The empty d shell of Ba is projected on for the shares, and not for the counts.", "The d shell of Ba is wide enough to take in part of the neighbours' states, so its weight at the Fermi level can be too high.", "These states are calculated without spin–orbit coupling, which would split Ba 5p."], "caution": "The crystal's structure or ground state is in some doubt; see the notes after the results.", "values": {"filled_shells": {"Ba 5p": {"electrons_per_atom": 6.0, "centre_eV": -13.74, "lower_mark_eV": -14.2, "upper_mark_eV": -12.8}, "Rh 4d": {"electrons_per_atom": 8.5, "centre_eV": -3.17, "lower_mark_eV": -5.8, "upper_mark_eV": -1.3}, "Si 3p": {"electrons_per_atom": 3.0, "centre_eV": -3.3, "lower_mark_eV": -7.8, "upper_mark_eV": -0.6}}, "states_at_the_fermi_level_per_eV_per_atom": 0.36, "mean_states_per_eV_per_atom_in_ranges_from_the_fermi_level": {"−1.5 to 0 eV": 0.55, "−0.3 to 0 eV": 0.38, "0 to 0.3 eV": 0.37, "0 to 1.5 eV": 0.33}, "shares_at_the_fermi_level_percent": {"Si 3p": 42, "Rh 4d": 25, "Ba 5d": 22, "the rest": 11}, "states_at_the_fermi_level_per_eV_per_atom_of_its_element": {"Ba 5d": 0.31, "Rh 4d": 0.36, "Si 3p": 0.3}}, "structure": {"cell": {"a": 4.029, "b": 12.56, "c": 6.846}, "sites": [["Ba", "4c", 0, 0.0522, 0.25], ["Rh", "4c", 0, 0.7836, 0.25], ["Si", "8f", 0, 0.3146, 0.0569]], "relaxed_in": "r²SCAN", "starting_structure": "a guess, made by putting other elements into a known structure and scaling its cell"}, "ground_state": {"method": "r²SCAN", "program": "our DFT code", "energy_above_hull_meV_per_atom": 54, "magnetic_order": "none"}, "notes_on_the_results": {"notes": ["Within 1.5 eV of the Fermi level the density of states, per eV and atom and averaged over about 0.1 eV, is highest (0.70) at −1.30 eV. Within 1.5 eV of the Fermi level it is lowest (0.22) at +1.05 eV.", "The remaining notes are on the crystal's structure and ground state.", "The crystal's relaxation moved far from the starting structure."]}, "run_times": {"this_property": ["Our DFT code, r²SCAN single point with density of states, 2 runs (8 atoms, 405 k-points, 2,890-point k-mesh for the density of states): 24 to 30 s each on 16 vCPUs (AMD EPYC).", "Of these, the runs added for the analysis of the shells (methods run: r²SCAN) used 8.0 vCPU-minutes.", "Of these, the runs added for the analysis of the Fermi level (methods run: r²SCAN) used 6.4 vCPU-minutes.", "A calculation may also rest on runs that weren't added for it."]}}